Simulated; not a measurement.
{"material": "P6₃/mcm Zr₅Si₃(0001) on P-3m1 SnSe₂(0001)", "family": "metals on semiconductors and insulators", "design": {"substrate": "SnSe2", "film": "Zr5Si3", "fit": 1}, "method": "One abrupt interface between two stoichiometric slabs in vacuum, at 0 K, with the film strained to the substrate. Indices are on the axes of each space group's standard setting. Each crystal was relaxed beforehand in r²SCAN+rVV10 in VASP. The learned potential PET-MAD ranked its faces and endings, and with D3 chose the arrangement, and but for magnetic metals and some other magnets set the film's thinning and inner displacements and each slab's far face, which DFT holds as they are. r²SCAN+rVV10 in our DFT code (PAW, 480 eV, dipole correction) relaxed up to 6 Å on each side of the interface, and the same atoms of each slab alone, for up to three pairs of endings. The values are those of the pair with the highest work of separation less the cost of its two cuts, which is the potential's less what the bare slabs gain in DFT. Band edges are those of the unstrained bulk crystals in HSE06, plus any spin–orbit shift from r²SCAN in VASP, lined up by the atoms' potentials in each slab's middle, and followed to the interface along any field there.", "check_against_measurements": {"summary": "The barriers were compared with published measurements on 249 pairs, whatever face was measured and with a pair's two barriers related by its measured gap, and were 0.45 eV off for electrons and 0.53 for holes (root mean square), with the largest misses on wide gaps. Their differences between two substrates under one metal beat predicting none, though for electrons only narrowly without the gaps of over 5 eV, but those between two metals on one substrate didn't: they were 0.44 eV off against 0.38, though 70% of those measured at 0.2 eV or more had the right sign. The works were compared with those of 62 pairs, mostly from liquid drops on ceramics or glass and then raised by 28% (the median by which the solid metals' calculated surface energies exceed their liquids' measured surface tensions), and were 0.76 J/m² too high on average, most of all on nitrides, SiC and diamond, and their differences were worse than predicting none (1.04 against 0.54 J/m²). The dipole is unchecked. Where two metals' barriers were calculated to differ by 0.65 eV or more, the measured difference was typically a third of that, so a ranking of metals is the calculation's, and may not hold in real contacts. The 25 electron barriers that were calculated at 0.6 eV or less, with 1.5 eV or more for holes, were 0.5 eV too low on average. About a fifth of the library was added after this comparison: most of its magnets, ordered alloys and semimetals, every crystal of over 24 atoms, and those with Pr, Nd or a noble gas. Eleven electron barriers with those metals, seven of them Cr's, were then 0.77 eV off, or 0.43 without Cr on BN, which was 2.2 eV too low. Three more were stopped unfinished.", "properties": {"electron barrier": {"bar": "missed, with an error in a change of substrate of 0.63 eV, against a bar of 0.40 and 1.31 for predicting no change", "least_change_taken_as_resolved": "0.65 eV"}, "hole barrier": {"bar": "missed, with an error in a change of substrate of 0.80 eV, against a bar of 0.40 and 1.71 for predicting no change", "least_change_taken_as_resolved": "0.8 eV"}}, "failed": {"a barrier's change between two metals on one substrate": "an error of 0.44 eV, against a bar of 0.40 and 0.38 for predicting no change", "work of separation": "an error in a change of 1.04 J/m², against a bar of 0.45 and 0.54 for predicting no change"}}, "known_limit": "Against measurements of liquid metals on crystals with a gap, this method's works of separation did worse than predicting no change. They are those of ideal, clean faces, and can be many times the measured ones, above all on diamond, SiC and nitrides.", "warnings": ["Nothing tests how far the two crystals would react in time, or whether this interface could be grown. Other faces, endings or oxygen contents can give very different values."], "caution": "Some of these results are doubtful; see the notes after them.", "substrate": {"formula": "SnSe2", "space_group": "P-3m1", "lattice_lengths_A": [3.835, 3.835, 6.22], "face": "(0001)", "cells_in_the_ending": 1, "outer_planes_before_relaxing": "Se, Sn at 1.6 Å", "on_the_relaxed_bare_face": "each element's outermost atom lies at a depth of 0.0 Å for Se and 1.6 Å for Sn", "hse06_gap_eV": 1.27, "r2scan_rvv10_gap_without_spin_orbit_coupling_eV": 0.89, "spin_orbit_coupling_included": true, "bare_ionisation_energy_eV": 6.45, "bare_electron_affinity_eV": 5.18}, "film": {"formula": "Zr5Si3", "space_group": "P6_3/mcm", "lattice_lengths_A": [7.985, 7.985, 5.552], "face": "(0001)", "cells_in_the_ending": 1, "outer_planes_before_relaxing": "Zr₂, Zr₃Si₃ at 1.4 Å, Zr₂ at 2.8 Å", "on_the_relaxed_bare_face": "each element's outermost atom lies at a depth of 0.0 Å for Zr and 1.3 Å for Si", "note": "The lattice lengths are the unstrained crystal's, and the bare levels the strained film's.", "bare_work_function_eV": 2.73}, "fit": "1 cell of Zr₅Si₃(0001) on 4 of SnSe₂(0001), with [2-1-10] along [11-20], in 50.9 Å² and 88 atoms; the film is strained by −4.0% and −4.0% in the plane and +2.2% along its normal", "values": {"electron_barrier_eV": 0.21, "hole_barrier_eV": 1.06, "work_of_separation_J_per_m2": 3.36, "shortest_distance_across_A": 2.57, "interface_dipole_eV": -2.66}, "standard_errors": {"electron_barrier_eV": 0.2, "hole_barrier_eV": 0.2, "interface_dipole_eV": 0.2}, "definitions": {"electron_barrier_eV": "The substrate's conduction edge less the Fermi level.", "hole_barrier_eV": "The Fermi level less the substrate's valence edge.", "work_of_separation_J_per_m2": "The energy to part the interface into two relaxed slabs, with the film still strained.", "shortest_distance_across_A": "The shortest distance between an atom of the substrate and one of the film.", "interface_dipole_eV": "How far joining raises the film's levels against the substrate's, from where a common vacuum level puts them.", "standard_errors": "Rough allowances for tied endings, a field in a slab, charge in r²SCAN's bands or a semimetal's gap on the k-mesh. They aren't statistical, and leave out the method's own error."}, "search": ["the learned potential PET-MAD, with D3's dispersion, relaxed 32 placings of 3 pairs of endings, and has a work of separation of 3.53 J/m² for this one", "SnSe₂ ends, before relaxing and in one cell of its face, in Se, Sn at 1.6 Å", "Zr₅Si₃ ends, before relaxing and in one cell of its face, in Zr₂, Zr₃Si₃ at 1.4 Å, Zr₂ at 2.8 Å"], "other_endings": ["in the same DFT with Zr₅Si₃ ending in Zr, Zr₃Si₃ at 1.4 Å, Zr₂ at 2.8 Å (the cut goes through a plane of Zr₂, and leaves it partly filled, with Zr), which ranks 0.77 J/m² behind: electron barrier 0.17 eV, hole barrier 1.10 eV, dipole −2.46 eV and work of separation 2.70 J/m², with a bare work function of 2.89 eV for Zr₅Si₃ and Zr–Se nearest across (its joined cell's furthest atom, of Se, moved 1.15 Å; less sure, for charge in r²SCAN's own bands and the start of a reaction or of mixing)", "in the same DFT with Zr₅Si₃ ending in Zr₃Si₃, Zr₂ at 1.4 Å, Zr₃Si₃ at 2.8 Å, which ranks 1.44 J/m² behind: electron barrier 0.10 eV, hole barrier 1.17 eV, dipole −1.23 eV and work of separation 1.92 J/m², with a bare work function of 4.04 eV for Zr₅Si₃ and Si–Se nearest across (its joined cell's furthest atom, of Se, moved 2.27 Å; less sure, for charge in r²SCAN's own bands, a rearranged joined cell and the start of a reaction or of mixing)"], "bonding": "shortest distance across 2.57 Å (Zr–Se, the film's atom first); contacts within 1.17 times their covalent radii and 0.7 Å of both atoms' shortest: Zr–Se 23.6 per nm² at 2.57–2.86 Å", "structure": {"cell_A": [[7.669, 0.0, 0.0], [-3.834, 6.642, 0.0], [0.0, 0.0, 50.4]], "symbols": "Se Sn Se Se Sn Se Se Sn Se Se Sn Se Se Sn Se Se Sn Se Se Sn Se Se Sn Se Se Sn Se Se Sn Se Se Sn Se Se Sn Se Se Sn Se Se Sn Se Se Sn Se Se Sn Se Zr Zr Zr Si Si Si Zr Zr Zr Zr Zr Si Si Si Zr Zr Zr Zr Zr Si Si Si Zr Zr Zr Zr Zr Si Si Si Zr Zr Zr Zr Zr Si Si Si Zr Zr", "substrate_atoms": 48, "positions_from_the_learned_potential_A": [[1.92, 1.11, 6.83], [0.01, 0.0, 8.4], [0.0, 2.22, 9.97], [1.92, 1.11, 13.0], [0.0, 0.0, 14.58], [0.0, 2.21, 16.16], [1.92, 1.11, 19.22], [0.0, 0.0, 20.8], [0.0, 2.21, 22.38], [1.84, 1.2, 25.3], [7.65, 0.0, 26.8], [0.69, 2.25, 29.62], [0.01, 4.43, 6.83], [-1.91, 3.32, 8.4], [-1.91, 5.54, 9.97], [0.0, 4.43, 13.0], [-1.92, 3.32, 14.58], [-1.92, 5.53, 16.16], [0.0, 4.43, 19.22], [-1.92, 3.32, 20.8], [-1.92, 5.53, 22.38], [-0.01, 4.43, 25.61], [5.67, 3.18, 26.93], [-2.29, 4.88, 29.62], [5.76, 1.11, 6.83], [3.84, 0.0, 8.4], [3.84, 2.22, 9.97], [5.75, 1.11, 13.0], [3.83, -0.0, 14.58], [3.83, 2.21, 16.16], [5.75, 1.11, 19.22], [3.83, -0.0, 20.8], [3.83, 2.21, 22.38], [5.69, 1.01, 25.28], [3.74, 0.14, 26.93], [3.8, 2.21, 30.49], [3.84, 4.43, 6.83], [1.93, 3.32, 8.4], [1.92, 5.54, 9.97], [3.83, 4.43, 13.0], [1.92, 3.32, 14.58], [1.92, 5.53, 16.16], [3.83, 4.43, 19.22], [1.92, 3.32, 20.8], [1.92, 5.53, 22.38], [3.93, 4.43, 25.3], [2.06, 3.33, 26.95], [1.49, 6.14, 29.63], [1.9, 2.21, 43.56], [4.75, 3.86, 43.56], [4.75, 0.56, 43.56], [-0.89, 2.21, 43.57], [-1.53, 6.27, 43.56], [2.31, 4.8, 43.57], [3.8, 6.64, 42.36], [-0.03, 4.42, 42.36], [5.72, 2.21, 40.81], [2.84, 0.54, 40.8], [2.84, 3.88, 40.81], [0.79, 2.21, 40.86], [-2.37, 4.82, 40.86], [1.47, 6.25, 40.86], [-0.04, 4.42, 39.42], [3.8, 6.64, 39.42], [1.89, 2.21, 37.99], [4.76, 3.87, 38.0], [4.76, 0.55, 37.99], [-0.86, 2.21, 37.99], [-1.54, 6.24, 37.99], [2.29, 4.82, 38.0], [3.8, 6.64, 36.58], [-0.03, 4.42, 36.58], [5.71, 2.21, 35.17], [2.85, 0.56, 35.16], [2.85, 3.86, 35.17], [0.78, 2.21, 35.17], [-2.36, 4.83, 35.16], [1.48, 6.24, 35.16], [-0.03, 4.42, 33.73], [3.8, 6.64, 33.69], [1.87, 2.22, 32.26], [4.77, 3.88, 32.26], [4.76, 0.54, 32.26], [-0.87, 2.21, 32.48], [-1.54, 6.26, 32.48], [2.3, 4.81, 32.47], [3.8, 6.64, 30.61], [-0.04, 4.43, 30.77]], "relaxed_positions_A": [[1.92, 1.11, 6.83], [0.01, 0.0, 8.4], [0.0, 2.22, 9.97], [1.92, 1.11, 13.0], [0.0, 0.0, 14.58], [0.0, 2.21, 16.16], [1.92, 1.11, 19.22], [0.0, 0.0, 20.8], [0.0, 2.21, 22.38], [1.82, 1.19, 25.26], [7.65, 0.0, 26.82], [0.79, 2.26, 29.74], [0.01, 4.43, 6.83], [-1.91, 3.32, 8.4], [-1.91, 5.54, 9.97], [0.0, 4.43, 13.0], [-1.92, 3.32, 14.58], [-1.92, 5.53, 16.16], [0.0, 4.43, 19.22], [-1.92, 3.32, 20.8], [-1.92, 5.53, 22.38], [-0.01, 4.43, 25.46], [5.71, 3.18, 26.86], [-2.32, 4.8, 29.74], [5.76, 1.11, 6.83], [3.84, 0.0, 8.4], [3.84, 2.22, 9.97], [5.75, 1.11, 13.0], [3.83, 0.0, 14.58], [3.83, 2.21, 16.16], [5.75, 1.11, 19.22], [3.83, 0.0, 20.8], [3.83, 2.21, 22.38], [5.7, 1.0, 25.26], [3.71, 0.1, 26.86], [3.8, 2.21, 30.56], [3.84, 4.43, 6.83], [1.93, 3.32, 8.4], [1.92, 5.54, 9.97], [3.83, 4.43, 13.0], [1.92, 3.32, 14.58], [1.92, 5.53, 16.16], [3.83, 4.43, 19.22], [1.92, 3.32, 20.8], [1.92, 5.53, 22.38], [3.93, 4.46, 25.26], [2.04, 3.37, 26.87], [1.44, 6.22, 29.74], [1.9, 2.21, 43.65], [4.75, 3.86, 43.65], [4.75, 0.56, 43.65], [-0.88, 2.21, 43.66], [-1.53, 6.27, 43.65], [2.31, 4.8, 43.66], [3.8, 6.64, 42.45], [-0.03, 4.42, 42.45], [5.72, 2.21, 40.9], [2.84, 0.54, 40.89], [2.84, 3.88, 40.89], [0.79, 2.21, 40.95], [-2.36, 4.82, 40.95], [1.47, 6.25, 40.95], [-0.03, 4.42, 39.51], [3.8, 6.64, 39.51], [1.89, 2.21, 38.08], [4.76, 3.87, 38.08], [4.76, 0.55, 38.08], [-0.85, 2.21, 38.08], [-1.54, 6.24, 38.08], [2.3, 4.82, 38.08], [3.8, 6.64, 36.66], [-0.03, 4.42, 36.66], [5.72, 2.21, 35.25], [2.84, 0.55, 35.25], [2.84, 3.87, 35.25], [0.78, 2.21, 35.22], [-2.36, 4.83, 35.22], [1.48, 6.24, 35.22], [-0.03, 4.43, 33.81], [3.8, 6.64, 33.77], [1.89, 2.21, 32.37], [4.75, 3.86, 32.37], [4.76, 0.56, 32.37], [-0.86, 2.21, 32.56], [-1.54, 6.25, 32.57], [2.3, 4.82, 32.56], [3.8, 6.64, 30.66], [-0.03, 4.43, 30.86]], "largest_force_eV_per_A": 0.03}, "notes_on_the_results": {"warnings": ["The Fermi level has reached r²SCAN's own conduction band, whose carriers hold it back, so the barriers are less sure. The edges are read just behind the relaxed atoms.", "The joined cell has rearranged, moving an atom of Se in SnSe₂ by 2.0 Å, and another search could end elsewhere.", "The crystals have begun to react or mix, and the values include that. These atoms have lost at least half of their shortest bonds to their own crystal, and are bonded to the other: 4 Se of SnSe₂ (from Sn to Zr)."]}, "run_times": ["structure search with the learned potential PET-MAD and D3 (88 atoms): 215 s on 16 vCPUs (AMD EPYC).", "r²SCAN+rVV10 potentials and edges of a bulk crystal in our DFT code (3 atoms): 5 s on 16 vCPUs (Intel Xeon).", "HSE06 band edges of a bulk crystal in our DFT code (3 atoms): 6 s on 16 vCPUs (AMD EPYC).", "r²SCAN+rVV10 relaxation of a slab in our DFT code, 7 runs (40 to 88 atoms): 67 to 772 s each on 16 vCPUs (AMD EPYC, Intel Xeon).", "r²SCAN+rVV10 single point of a slab in our DFT code, 7 runs (40 to 88 atoms): 47 to 564 s each on 16 vCPUs (AMD EPYC, Intel Xeon)."]}